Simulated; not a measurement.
{"material": "R-3 ZnPdF₆(01-12) on R-3m CdCN₂(01-12)", "family": "junctions of semiconductors and insulators", "design": {"substrate": "CdCN2", "film": "ZnPdF6", "fit": 1}, "method": "One abrupt interface between two stoichiometric slabs in vacuum, at 0 K, with the film strained to the substrate. Indices are on the axes of each space group's standard setting. Each crystal was relaxed beforehand in r²SCAN+rVV10 in VASP. The learned potential PET-MAD ranked its faces and endings, and with D3 chose the arrangement, and but for magnetic metals and some other magnets set the film's thinning and inner displacements and each slab's far face, which DFT holds as they are. r²SCAN+rVV10 in our DFT code (PAW, 480 eV, dipole correction) relaxed up to 6 Å on each side of the interface, and the same atoms of each slab alone, for up to three pairs of endings. The values are those of the pair with the highest work of separation less the cost of its two cuts, which is the potential's less what the bare slabs gain in DFT. Band edges are those of the unstrained bulk crystals in HSE06, plus any spin–orbit shift from r²SCAN in VASP, lined up by the atoms' potentials in each slab's middle, and followed to the interface along any field there.", "check_against_measurements": {"summary": "The valence offsets were compared with published measurements on 103 pairs, whatever face was measured, and the conduction offsets on 40, many of them derived from measured gaps. They were 0.91 and 0.93 eV off (root mean square). Half of the valence offsets were within 0.38 eV, but 19 missed by over 1 eV, and the worst by 3.9 eV. Sorted afterwards, those with a face that is said to be made neutral by a partly filled plane, or with a warning of a field, did no better than predicting no change, and those with a gap of over 6 eV were about 1.2 eV off. The work and the dipole are unchecked. About a fifth of the library was added after this comparison: most of its magnets, ordered alloys and semimetals, every crystal of over 24 atoms, and those with Pr, Nd or a noble gas.", "properties": {"valence offset": {"bar": "missed, with a mean error in a change of 0.92 eV, against a bar of 0.35 and 1.76 for predicting no change", "least_change_taken_as_resolved": "0.95 eV"}, "conduction offset": {"bar": "missed, with a mean error in a change of 0.70 eV, against a bar of 0.35 and 1.42 for predicting no change", "least_change_taken_as_resolved": "0.95 eV"}}}, "known_limit": "Our DFT code often warns that a k-mesh, which is shifted off Γ, lacks the crystal's symmetry. For 107 bulk crystals with that warning, the HSE06 gaps were within 0.1 eV of VASP's. Its effect on the slabs is untested.", "warnings": ["Nothing tests how far the two crystals would react in time, or whether this interface could be grown. Other faces, endings or oxygen contents can give very different values."], "caution": "Some of these results are doubtful; see the notes after them.", "substrate": {"formula": "CdCN2", "space_group": "R-3m", "lattice_lengths_A": [3.533, 3.533, 14.586], "face": "(01-12)", "cells_in_the_ending": 1, "outer_planes_before_relaxing": "N, CdC at 0.5 Å, N at 1.0 Å, N at 2.8 Å", "on_the_relaxed_bare_face": "each element's outermost atom lies at a depth of 0.0 Å for N, 0.3 Å for C and 0.4 Å for Cd", "hse06_gap_eV": 3.6, "r2scan_rvv10_gap_without_spin_orbit_coupling_eV": 2.73, "spin_orbit_coupling_included": true, "bare_ionisation_energy_eV": 5.71, "bare_electron_affinity_eV": 2.11}, "film": {"formula": "ZnPdF6", "space_group": "R-3", "lattice_lengths_A": [4.864, 4.864, 13.649], "face": "(01-12)", "cells_in_the_ending": 1, "outer_planes_before_relaxing": "F, F₂ at 1.2 Å, ZnPd at 1.7 Å, F₂ at 2.3 Å (the cut goes through a plane of F₂, and leaves it partly filled, with F)", "on_the_relaxed_bare_face": "each element's outermost atom lies at a depth of 0.0 Å for F, 1.7 Å for Pd and 1.9 Å for Zn", "note": "The lattice lengths are the unstrained crystal's, and the bare levels the strained film's.", "hse06_gap_eV": 3.9, "r2scan_rvv10_gap_without_spin_orbit_coupling_eV": 2.19, "spin_orbit_coupling_included": true, "bare_ionisation_energy_eV": 11.11, "bare_electron_affinity_eV": 7.21}, "fit": "3 cells of ZnPdF₆(01-12) on 4 of CdCN₂(01-12), with [01-1-1] along [01-1-1], in 74.5 Å² and 256 atoms; the film is strained by −1.4% and −3.2% in the plane and +1.1% along its normal", "values": {"valence_offset_eV": -3.06, "conduction_offset_eV": -2.75, "work_of_separation_J_per_m2": 0.66, "shortest_distance_across_A": 2.26, "interface_dipole_eV": 2.34, "alignment": "staggered (type II), with the lower conduction edge in ZnPdF₆ and the higher valence edge in CdCN₂"}, "standard_errors": {"valence_offset_eV": 0.2, "conduction_offset_eV": 0.2, "interface_dipole_eV": 0.2}, "definitions": {"valence_offset_eV": "The film's valence edge less the substrate's.", "conduction_offset_eV": "The film's conduction edge less the substrate's.", "work_of_separation_J_per_m2": "The energy to part the interface into two relaxed slabs, with the film still strained.", "shortest_distance_across_A": "The shortest distance between an atom of the substrate and one of the film.", "interface_dipole_eV": "How far joining raises the film's levels against the substrate's, from where a common vacuum level puts them.", "standard_errors": "Rough allowances for tied endings, a field in a slab, charge in r²SCAN's bands or a semimetal's gap on the k-mesh. They aren't statistical, and leave out the method's own error."}, "search": ["the learned potential PET-MAD, with D3's dispersion, relaxed 32 placings, and has a work of separation of 0.92 J/m² for this one", "CdCN₂ ends, before relaxing and in one cell of its face, in N, CdC at 0.5 Å, N at 1.0 Å, N at 2.8 Å", "ZnPdF₆ ends, before relaxing and in one cell of its face, in F, F₂ at 1.2 Å, ZnPd at 1.7 Å, F₂ at 2.3 Å (the cut goes through a plane of F₂, and leaves it partly filled, with F)"], "other_endings": [], "bonding": "shortest distance across 2.26 Å (F–Cd, the film's atom first); contacts within 1.17 times their covalent radii and 0.7 Å of both atoms' shortest: F–Cd 2.7 per nm² at 2.26–2.34 Å", "structure": {"cell_A": [[0.0, 5.273, 0.0], [-14.131, 0.0, 0.0], [0.0, 0.0, 56.0]], "symbols": "N Cd C N N Cd C N N Cd C N N Cd C N N Cd C N N Cd C N N Cd C N N Cd C N N Cd C N N Cd C N N Cd C N N Cd C N N Cd C N N Cd C N N Cd C N N Cd C N N Cd C N N Cd C N N Cd C N N Cd C N N Cd C N N Cd C N N Cd C N N Cd C N N Cd C N N Cd C N N Cd C N N Cd C N F F F Zn Pd F F F F F F Zn Pd F F F F F F Zn Pd F F F F F F Zn Pd F F F F F F Zn Pd F F F F F F Zn Pd F F F F F F Zn Pd F F F F F F Zn Pd F F F F F F Zn Pd F F F F F F Zn Pd F F F F F F Zn Pd F F F F F F Zn Pd F F F F F F Zn Pd F F F F F F Zn Pd F F F F F F Zn Pd F F F F F F Zn Pd F F F F F F Zn Pd F F F F F F Zn Pd F F F", "substrate_atoms": 112, "positions_from_the_learned_potential_A": [[-8.83, 1.88, 7.55], [-10.6, 3.27, 7.95], [-8.83, 0.7, 7.86], [-8.83, 4.78, 8.2], [-7.07, 3.13, 10.3], [-8.83, 4.62, 10.63], [-10.6, 1.98, 10.71], [-10.6, 0.82, 11.11], [-8.83, 4.31, 13.0], [-10.6, 0.54, 13.47], [-8.83, 3.17, 13.47], [-8.83, 2.04, 13.95], [-7.07, 0.22, 15.82], [-8.83, 1.72, 16.29], [-10.6, 4.36, 16.29], [-10.6, 3.22, 16.77], [-8.83, 1.4, 18.64], [-10.6, 2.91, 19.11], [-8.83, 0.27, 19.11], [-8.83, 4.41, 19.59], [-7.08, 2.6, 21.43], [-8.82, 4.08, 22.01], [-10.59, 1.46, 21.89], [-10.58, 0.32, 22.34], [-8.77, 3.86, 24.32], [-10.61, 0.12, 24.76], [-8.8, 2.68, 24.71], [-8.83, 1.53, 25.08], [-5.3, 1.88, 7.55], [-7.06, 3.27, 7.95], [-5.3, 0.7, 7.86], [-5.3, 4.78, 8.2], [-3.53, 3.13, 10.3], [-5.3, 4.62, 10.63], [-7.07, 1.98, 10.71], [-7.06, 0.82, 11.11], [-5.3, 4.31, 13.0], [-7.07, 0.54, 13.47], [-5.3, 3.17, 13.47], [-5.3, 2.04, 13.95], [-3.53, 0.22, 15.82], [-5.3, 1.72, 16.29], [-7.07, 4.36, 16.29], [-7.07, 3.22, 16.77], [-5.3, 1.4, 18.64], [-7.07, 2.91, 19.11], [-5.3, 0.27, 19.11], [-5.3, 4.41, 19.59], [-3.54, 2.61, 21.4], [-5.31, 4.09, 21.95], [-7.07, 1.46, 21.89], [-7.06, 0.33, 22.36], [-5.23, 3.79, 24.2], [-7.05, 0.07, 24.86], [-5.23, 2.62, 24.62], [-5.25, 1.47, 25.02], [-1.76, 1.88, 7.55], [-3.53, 3.27, 7.95], [-1.76, 0.7, 7.86], [-1.76, 4.78, 8.2], [-0.0, 3.13, 10.3], [-1.77, 4.62, 10.63], [-3.53, 1.98, 10.71], [-3.53, 0.82, 11.11], [-1.77, 4.31, 13.0], [-3.53, 0.54, 13.47], [-1.77, 3.17, 13.47], [-1.77, 2.04, 13.95], [-0.0, 0.22, 15.82], [-1.77, 1.72, 16.29], [-3.53, 4.36, 16.29], [-3.53, 3.22, 16.77], [-1.77, 1.4, 18.64], [-3.53, 2.91, 19.11], [-1.77, 0.27, 19.11], [-1.77, 4.41, 19.59], [-14.12, 2.61, 21.42], [-1.78, 4.09, 21.93], [-3.54, 1.46, 21.84], [-3.55, 0.32, 22.28], [-1.83, 3.82, 24.18], [-3.53, 0.01, 24.77], [-1.81, 2.64, 24.55], [-1.79, 1.47, 24.89], [-12.36, 1.88, 7.55], [-14.13, 3.27, 7.95], [-12.36, 0.7, 7.86], [-12.36, 4.78, 8.2], [-10.6, 3.13, 10.3], [-12.37, 4.62, 10.63], [-0.0, 1.98, 10.71], [-14.13, 0.82, 11.11], [-12.36, 4.31, 13.0], [0.0, 0.54, 13.47], [-12.36, 3.17, 13.47], [-12.36, 2.04, 13.95], [-10.6, 0.22, 15.82], [-12.36, 1.72, 16.29], [0.0, 4.36, 16.29], [-14.13, 3.22, 16.77], [-12.36, 1.4, 18.64], [0.0, 2.91, 19.11], [-12.36, 0.27, 19.11], [-12.36, 4.41, 19.59], [-10.59, 2.61, 21.45], [-12.37, 4.09, 21.98], [-14.13, 1.45, 21.86], [-0.0, 0.31, 22.29], [-12.41, 3.88, 24.29], [-0.03, 0.04, 24.76], [-12.42, 2.68, 24.64], [-12.42, 1.52, 24.96], [-9.54, 4.54, 48.45], [-11.97, 0.03, 47.37], [-12.71, 2.66, 47.38], [-11.24, 1.64, 46.56], [-8.79, 4.31, 46.76], [-9.56, 0.7, 46.17], [-10.33, 3.33, 46.18], [-12.74, 4.04, 44.97], [-11.96, 1.42, 44.75], [-9.6, 2.12, 43.68], [-10.4, 4.79, 43.64], [-8.76, 3.82, 43.09], [-11.14, 1.18, 43.03], [-11.88, 2.84, 42.46], [-12.68, 0.24, 42.43], [-10.39, 0.94, 41.29], [-9.52, 3.57, 41.18], [-11.94, 4.3, 40.04], [-12.75, 1.69, 40.0], [-11.13, 0.72, 39.42], [-8.78, 3.36, 39.42], [-9.53, 5.02, 38.83], [-10.33, 2.43, 38.81], [-12.74, 3.12, 37.67], [-11.88, 0.48, 37.55], [-9.58, 1.21, 36.41], [-10.4, 3.88, 36.37], [-8.78, 2.9, 35.8], [-11.13, 0.27, 35.79], [-11.88, 1.93, 35.21], [-12.68, 4.61, 35.18], [-10.39, 0.03, 34.04], [-9.52, 2.67, 33.92], [-11.94, 3.39, 32.79], [-12.75, 0.79, 32.75], [-11.13, 5.09, 32.18], [-8.78, 2.45, 32.18], [-9.54, 4.1, 31.55], [-10.31, 1.49, 31.52], [-12.65, 2.22, 30.46], [-11.92, 4.85, 30.21], [-9.63, 0.24, 28.99], [-10.44, 2.87, 29.02], [-8.74, 1.95, 28.73], [-11.2, 4.55, 28.45], [-12.0, 0.91, 27.79], [-12.74, 3.55, 27.82], [-10.45, 4.25, 26.7], [-0.12, 4.54, 48.45], [-2.55, 0.03, 47.37], [-3.29, 2.66, 47.38], [-1.82, 1.64, 46.56], [-13.5, 4.31, 46.76], [-0.14, 0.7, 46.17], [-0.91, 3.33, 46.18], [-3.32, 4.04, 44.97], [-2.54, 1.42, 44.75], [-0.18, 2.12, 43.68], [-0.97, 4.79, 43.64], [-13.47, 3.82, 43.09], [-1.72, 1.18, 43.03], [-2.46, 2.84, 42.46], [-3.26, 0.24, 42.43], [-0.96, 0.94, 41.29], [-0.1, 3.57, 41.18], [-2.52, 4.3, 40.04], [-3.33, 1.69, 40.0], [-1.71, 0.72, 39.42], [-13.49, 3.36, 39.42], [-0.1, 5.02, 38.83], [-0.91, 2.43, 38.81], [-3.32, 3.12, 37.67], [-2.46, 0.48, 37.55], [-0.16, 1.21, 36.41], [-0.98, 3.88, 36.37], [-13.49, 2.9, 35.8], [-1.71, 0.27, 35.79], [-2.46, 1.93, 35.21], [-3.26, 4.61, 35.18], [-0.96, 0.03, 34.04], [-0.1, 2.67, 33.92], [-2.52, 3.39, 32.79], [-3.33, 0.79, 32.75], [-1.72, 5.09, 32.17], [-13.49, 2.45, 32.19], [-0.12, 4.1, 31.54], [-0.89, 1.49, 31.51], [-3.24, 2.21, 30.44], [-2.51, 4.84, 30.16], [-0.22, 0.27, 29.0], [-1.0, 2.89, 28.97], [-13.42, 1.96, 28.74], [-1.76, 4.58, 28.4], [-2.61, 0.93, 27.74], [-3.29, 3.57, 27.73], [-0.97, 4.37, 26.66], [-4.83, 4.54, 48.45], [-7.26, 0.03, 47.37], [-8.0, 2.66, 47.38], [-6.53, 1.64, 46.56], [-4.08, 4.31, 46.76], [-4.85, 0.7, 46.17], [-5.62, 3.33, 46.18], [-8.03, 4.04, 44.97], [-7.25, 1.42, 44.75], [-4.89, 2.12, 43.68], [-5.69, 4.79, 43.64], [-4.05, 3.82, 43.09], [-6.43, 1.18, 43.03], [-7.17, 2.84, 42.46], [-7.97, 0.24, 42.43], [-5.68, 0.94, 41.29], [-4.81, 3.57, 41.18], [-7.23, 4.3, 40.04], [-8.04, 1.69, 40.0], [-6.42, 0.72, 39.42], [-4.07, 3.36, 39.42], [-4.82, 5.02, 38.83], [-5.62, 2.43, 38.81], [-8.03, 3.12, 37.67], [-7.17, 0.48, 37.55], [-4.87, 1.21, 36.41], [-5.69, 3.88, 36.37], [-4.07, 2.9, 35.8], [-6.42, 0.27, 35.79], [-7.17, 1.93, 35.21], [-7.97, 4.61, 35.18], [-5.68, 0.03, 34.04], [-4.81, 2.67, 33.92], [-7.23, 3.39, 32.79], [-8.04, 0.79, 32.75], [-6.42, 5.09, 32.18], [-4.07, 2.45, 32.18], [-4.83, 4.1, 31.54], [-5.6, 1.5, 31.51], [-7.95, 2.22, 30.45], [-7.18, 4.86, 30.22], [-4.93, 0.28, 28.93], [-5.7, 2.91, 28.98], [-4.0, 1.99, 28.71], [-6.51, 4.57, 28.43], [-7.34, 0.92, 27.75], [-8.05, 3.56, 27.84], [-5.87, 4.34, 26.64]], "relaxed_positions_A": [[-8.83, 1.88, 7.55], [-10.6, 3.27, 7.95], [-8.83, 0.7, 7.86], [-8.83, 4.78, 8.2], [-7.07, 3.13, 10.3], [-8.83, 4.62, 10.63], [-10.6, 1.98, 10.71], [-10.6, 0.82, 11.11], [-8.83, 4.31, 13.0], [-10.6, 0.54, 13.47], [-8.83, 3.17, 13.47], [-8.83, 2.04, 13.95], [-7.07, 0.22, 15.82], [-8.83, 1.72, 16.29], [-10.6, 4.36, 16.29], [-10.6, 3.22, 16.77], [-8.83, 1.4, 18.64], [-10.6, 2.91, 19.11], [-8.83, 0.27, 19.11], [-8.83, 4.41, 19.59], [-7.08, 2.59, 21.46], [-8.82, 4.09, 21.98], [-10.59, 1.46, 21.92], [-10.58, 0.32, 22.37], [-8.77, 3.86, 24.35], [-10.62, 0.12, 24.75], [-8.81, 2.69, 24.76], [-8.84, 1.53, 25.14], [-5.3, 1.88, 7.55], [-7.06, 3.27, 7.95], [-5.3, 0.7, 7.86], [-5.3, 4.78, 8.2], [-3.53, 3.13, 10.3], [-5.3, 4.62, 10.63], [-7.07, 1.98, 10.71], [-7.06, 0.82, 11.11], [-5.3, 4.31, 13.0], [-7.07, 0.54, 13.47], [-5.3, 3.17, 13.47], [-5.3, 2.04, 13.95], [-3.53, 0.22, 15.82], [-5.3, 1.72, 16.29], [-7.07, 4.36, 16.29], [-7.07, 3.22, 16.77], [-5.3, 1.4, 18.64], [-7.07, 2.91, 19.11], [-5.3, 0.27, 19.11], [-5.3, 4.41, 19.59], [-3.54, 2.6, 21.42], [-5.31, 4.09, 21.93], [-7.07, 1.46, 21.93], [-7.06, 0.33, 22.41], [-5.23, 3.78, 24.22], [-7.06, 0.08, 24.85], [-5.23, 2.62, 24.65], [-5.25, 1.48, 25.07], [-1.76, 1.88, 7.55], [-3.53, 3.27, 7.95], [-1.76, 0.7, 7.86], [-1.76, 4.78, 8.2], [-0.0, 3.13, 10.3], [-1.77, 4.62, 10.63], [-3.53, 1.98, 10.71], [-3.53, 0.82, 11.11], [-1.77, 4.31, 13.0], [-3.53, 0.54, 13.47], [-1.77, 3.17, 13.47], [-1.77, 2.04, 13.95], [0.0, 0.22, 15.82], [-1.77, 1.72, 16.29], [-3.53, 4.36, 16.29], [-3.53, 3.22, 16.77], [-1.77, 1.4, 18.64], [-3.53, 2.91, 19.11], [-1.77, 0.27, 19.11], [-1.77, 4.41, 19.59], [-14.12, 2.6, 21.45], [-1.78, 4.1, 21.91], [-3.55, 1.45, 21.86], [-3.55, 0.32, 22.31], [-1.83, 3.82, 24.2], [-3.54, 0.03, 24.72], [-1.82, 2.64, 24.58], [-1.79, 1.48, 24.94], [-12.36, 1.88, 7.55], [-14.13, 3.27, 7.95], [-12.36, 0.7, 7.86], [-12.36, 4.78, 8.2], [-10.6, 3.13, 10.3], [-12.37, 4.62, 10.63], [-0.0, 1.98, 10.71], [-14.13, 0.82, 11.11], [-12.36, 4.31, 13.0], [0.0, 0.54, 13.47], [-12.36, 3.17, 13.47], [-12.36, 2.04, 13.95], [-10.6, 0.22, 15.82], [-12.36, 1.72, 16.29], [0.0, 4.36, 16.29], [-14.13, 3.22, 16.77], [-12.36, 1.4, 18.64], [0.0, 2.91, 19.11], [-12.36, 0.27, 19.11], [-12.36, 4.41, 19.59], [-10.59, 2.6, 21.47], [-12.36, 4.1, 21.95], [-14.13, 1.45, 21.88], [-0.0, 0.31, 22.32], [-12.41, 3.87, 24.3], [-0.03, 0.05, 24.74], [-12.42, 2.68, 24.67], [-12.43, 1.52, 25.0], [-9.55, 4.52, 48.41], [-11.98, 0.01, 47.33], [-12.72, 2.64, 47.34], [-11.25, 1.62, 46.52], [-8.8, 4.29, 46.72], [-9.57, 0.68, 46.13], [-10.34, 3.31, 46.14], [-12.75, 4.02, 44.93], [-11.97, 1.39, 44.71], [-9.61, 2.1, 43.63], [-10.41, 4.77, 43.6], [-8.77, 3.8, 43.05], [-11.15, 1.16, 42.99], [-11.89, 2.81, 42.42], [-12.69, 0.22, 42.39], [-10.4, 0.92, 41.25], [-9.53, 3.55, 41.13], [-11.95, 4.27, 40.0], [-12.76, 1.67, 39.96], [-11.14, 0.7, 39.38], [-8.79, 3.34, 39.38], [-9.54, 5.0, 38.79], [-10.34, 2.4, 38.77], [-12.75, 3.1, 37.62], [-11.89, 0.46, 37.51], [-9.59, 1.18, 36.37], [-10.41, 3.86, 36.33], [-8.79, 2.88, 35.76], [-11.14, 0.25, 35.75], [-11.89, 1.91, 35.17], [-12.69, 4.59, 35.14], [-10.4, 0.01, 34.0], [-9.53, 2.64, 33.88], [-11.95, 3.37, 32.75], [-12.76, 0.77, 32.7], [-11.15, 5.06, 32.1], [-8.78, 2.43, 32.14], [-9.53, 4.09, 31.54], [-10.33, 1.49, 31.51], [-12.66, 2.21, 30.43], [-11.91, 4.84, 30.22], [-9.6, 0.26, 29.02], [-10.42, 2.86, 29.02], [-8.74, 1.95, 28.64], [-11.18, 4.55, 28.44], [-11.97, 0.93, 27.78], [-12.73, 3.56, 27.79], [-10.43, 4.29, 26.71], [-0.13, 4.52, 48.41], [-2.56, 0.01, 47.33], [-3.3, 2.64, 47.34], [-1.83, 1.62, 46.52], [-13.51, 4.29, 46.72], [-0.15, 0.68, 46.13], [-0.92, 3.31, 46.14], [-3.33, 4.02, 44.93], [-2.55, 1.39, 44.71], [-0.19, 2.1, 43.63], [-0.98, 4.77, 43.6], [-13.48, 3.8, 43.05], [-1.73, 1.16, 42.99], [-2.47, 2.81, 42.42], [-3.27, 0.22, 42.39], [-0.97, 0.92, 41.25], [-0.11, 3.55, 41.13], [-2.53, 4.27, 40.0], [-3.34, 1.67, 39.96], [-1.72, 0.7, 39.38], [-13.5, 3.34, 39.38], [-0.11, 5.0, 38.79], [-0.92, 2.4, 38.77], [-3.33, 3.1, 37.62], [-2.46, 0.46, 37.51], [-0.17, 1.18, 36.37], [-0.99, 3.86, 36.33], [-13.5, 2.88, 35.76], [-1.72, 0.25, 35.75], [-2.47, 1.91, 35.17], [-3.27, 4.59, 35.14], [-0.97, 0.01, 34.0], [-0.11, 2.64, 33.88], [-2.53, 3.37, 32.75], [-3.34, 0.77, 32.7], [-1.74, 5.06, 32.08], [-13.5, 2.43, 32.14], [-0.11, 4.09, 31.54], [-0.91, 1.49, 31.51], [-3.26, 2.2, 30.41], [-2.5, 4.82, 30.18], [-0.18, 0.29, 29.01], [-0.97, 2.89, 28.97], [-13.41, 1.96, 28.66], [-1.75, 4.58, 28.4], [-2.6, 0.95, 27.73], [-3.3, 3.57, 27.7], [-0.95, 4.39, 26.68], [-4.84, 4.52, 48.41], [-7.27, 0.01, 47.33], [-8.01, 2.64, 47.34], [-6.54, 1.62, 46.52], [-4.09, 4.29, 46.72], [-4.86, 0.68, 46.13], [-5.63, 3.31, 46.14], [-8.04, 4.02, 44.93], [-7.26, 1.39, 44.71], [-4.9, 2.1, 43.63], [-5.7, 4.77, 43.6], [-4.06, 3.8, 43.05], [-6.44, 1.16, 42.99], [-7.18, 2.81, 42.42], [-7.98, 0.22, 42.39], [-5.69, 0.92, 41.25], [-4.82, 3.55, 41.13], [-7.24, 4.27, 40.0], [-8.05, 1.67, 39.96], [-6.43, 0.7, 39.38], [-4.08, 3.34, 39.38], [-4.82, 5.0, 38.79], [-5.63, 2.4, 38.77], [-8.04, 3.1, 37.62], [-7.18, 0.46, 37.51], [-4.88, 1.18, 36.37], [-5.7, 3.86, 36.33], [-4.08, 2.88, 35.76], [-6.43, 0.25, 35.75], [-7.18, 1.91, 35.17], [-7.98, 4.59, 35.14], [-5.69, 0.01, 34.0], [-4.82, 2.64, 33.88], [-7.24, 3.37, 32.75], [-8.05, 0.77, 32.7], [-6.44, 5.06, 32.1], [-4.07, 2.43, 32.14], [-4.82, 4.09, 31.53], [-5.61, 1.49, 31.5], [-7.97, 2.21, 30.41], [-7.18, 4.85, 30.22], [-4.91, 0.3, 28.92], [-5.69, 2.9, 28.97], [-4.0, 1.99, 28.62], [-6.5, 4.58, 28.42], [-7.33, 0.94, 27.72], [-8.06, 3.58, 27.81], [-5.87, 4.35, 26.63]], "largest_force_eV_per_A": 0.059}, "notes_on_the_results": {"warnings": ["ZnPdF₆'s bare levels, and so the dipole, are those of its partly filled plane, and may be far from a real surface's. So may the line-up, where the crystals hardly bond.", "In r²SCAN's narrower gaps the two crystals' bands overlap, so charge that passes between them may make the offsets too small."]}, "run_times": ["structure search with the learned potential PET-MAD and D3 (256 atoms): 1,060 s on 16 vCPUs (AMD EPYC).", "r²SCAN+rVV10 potentials and edges of a bulk crystal in our DFT code, 2 runs (4 to 8 atoms): 4 to 8 s each on 16 vCPUs (AMD EPYC).", "HSE06 band edges of a bulk crystal in our DFT code, 2 runs (4 to 8 atoms): 6 to 15 s each on 16 vCPUs (AMD EPYC).", "r²SCAN+rVV10 relaxation of a slab in our DFT code, 3 runs (112 to 256 atoms): 113 to 2,481 s each on 16 vCPUs (AMD EPYC, Intel Xeon).", "r²SCAN+rVV10 single point of a slab in our DFT code, 3 runs (112 to 256 atoms): 49 to 454 s each on 16 vCPUs (AMD EPYC, Intel Xeon)."]}